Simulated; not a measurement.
{"property": "segregation of a dopant, solute or vacancy to a planar fault", "host": "Ru", "host_structure": "hcp", "fault": "coherent twin boundary on (1 0 -1 1)", "guest": "Ti on a site of Ru", "series": ["Guests on sites of Ru at the coherent twin boundary on (1 0 -1 1) in hcp Ru"], "definition": "A segregation energy is that of the cell with the guest at a site, less that with it at the reference, 8.4 Å from the fault's middle. A negative one means that the fault binds the guest. The crystal is mirrored across the boundary.", "method": "r²SCAN, with plane waves and PAW, in a fixed periodic cell of 252 sites, in which the faults lie 19 Å apart and the guest 9.7 Å from its images. The learned potential PET-MAD, which knows no charge, relaxed 15 starts, with the guest or its neighbours pushed off each site. r²SCAN relaxed every atom, from each ideal site, keeping each start's symmetry. The plane waves faded out smoothly about a cutoff of 450 eV, with Gaussian smearing of 0.2 eV, and energies are taken to zero width. It was relaxed on 4×3×1 k-points, and its energy is on 7×6×1 (generalised). The DFT code's search for lower electronic states ran on each final structure, on the coarser mesh, and included magnetic ones. PBEsol and RPBE repeated the main sites as single points on r²SCAN's structures, at 360 and 360 eV. The structures were scaled by 0.996 for PBEsol and 1.011 for RPBE, which brings the pure host to that functional's own volume. There is no spin–orbit coupling, and no vibration or temperature. Neighbours are listed out to 3.22 Å, or to 1.22 times the nearest one's distance if that is more.", "known_errors": "These segregation energies haven't been checked against measurements. Wider or longer cells, or denser k-meshes, moved the energies of ten substitutional solutes in nonmagnetic elemental metals by 0.005 eV (5%) on average, and at most by 0.02. Larger cells weren't tried in compounds. A search with three times the starts and no symmetry changed one of 13 cases drawn at random, none of them an interstitial, by over 0.01 eV. That was Ni in TiN, by 0.06, which can leave its site in several directions. A metal's expansion is an estimate, corrected by the finer mesh's stress and a guessed stiffness, and can differ by 0.05 Å from its relaxed structure's.", "doubts": ["Some of these results are doubtful; see the notes after them."], "segregation_energy_on_the_tighter_site_in_the_fault's_middle_plane_eV": {"r2SCAN": -0.029, "PBEsol": -0.024, "RPBE": -0.006}, "agreement": "A method is within 0.01 of zero, so the sign is unsure. They span 0.023, or 117% of their mean size.", "lowest_site_near_the_fault": {"height_ang": 0.0, "segregation_energy_eV": {"r2SCAN": -0.251, "PBEsol": -0.262, "RPBE": -0.245}}, "sites": [{"height_ang": 0.0, "segregation_energy_eV": {"r2SCAN": -0.029, "PBEsol": -0.024, "RPBE": -0.006}, "r2SCAN": {"without_the_guest": {"neighbours_ang": "2 Ru at 2.526, 4 Ru at 2.610, 2 Ru at 2.617, 1 Ru at 2.623, 2 Ru at 2.704", "bader_charge_e": 0.0}, "neighbours_ang": "2 Ru at 2.517, 2 Ru at 2.624, 4 Ru at 2.650, 1 Ru at 2.659, 2 Ru at 2.714", "move_off_the_site_ang": 0.01, "bader_charge_e": 1.42, "segregation_on_the_coarser_mesh_eV": -0.056}}, {"height_ang": 0.0, "segregation_energy_eV": {"r2SCAN": -0.251, "PBEsol": -0.262, "RPBE": -0.245}, "r2SCAN": {"without_the_guest": {"neighbours_ang": "2 Ru at 2.617, 1 Ru at 2.623, 2 Ru at 2.704, 4 Ru at 2.726, 4 Ru at 2.886", "bader_charge_e": 0.0}, "neighbours_ang": "2 Ru at 2.624, 1 Ru at 2.638, 2 Ru at 2.722, 4 Ru at 2.757, 4 Ru at 2.900", "move_off_the_site_ang": 0.01, "bader_charge_e": 1.47, "segregation_on_the_coarser_mesh_eV": -0.28}}, {"height_ang": -1.89, "segregation_energy_eV": {"r2SCAN": -0.041}, "r2SCAN": {"without_the_guest": {"neighbours_ang": "3 Ru at 2.609, 1 Ru at 2.675, 2 Ru at 2.685, 2 Ru at 2.704, 2 Ru at 2.716, 2 Ru at 2.726", "bader_charge_e": -0.01}, "neighbours_ang": "1 Ru at 2.585, 2 Ru at 2.644, 3 Ru at 2.690, 2 Ru at 2.724, 2 Ru at 2.742, 2 Ru at 2.757", "move_off_the_site_ang": 0.05, "bader_charge_e": 1.45, "segregation_on_the_coarser_mesh_eV": -0.067}}, {"height_ang": -8.07, "segregation_energy_eV": {"r2SCAN": 0.031}, "r2SCAN": {"without_the_guest": {"neighbours_ang": "6 Ru at 2.642, 6 Ru at 2.705", "bader_charge_e": 0.0}, "neighbours_ang": "5 Ru at 2.662, 1 Ru at 2.666, 6 Ru at 2.723", "move_off_the_site_ang": 0.0, "bader_charge_e": 1.45, "segregation_on_the_coarser_mesh_eV": 0.027}}, {"height_ang": -8.41, "role": "the reference", "stands_at_eV": 0.0, "r2SCAN": {"without_the_guest": {"neighbours_ang": "6 Ru at 2.643, 4 Ru at 2.702, 2 Ru at 2.705", "bader_charge_e": 0.0}, "neighbours_ang": "5 Ru at 2.662, 1 Ru at 2.665, 4 Ru at 2.719, 2 Ru at 2.726", "move_off_the_site_ang": 0.0, "bader_charge_e": 1.45}}], "relaxation_volume_at_the_reference_from_the_cell's_pressure_r2SCAN_ang3": 1.9, "clean_fault_r2SCAN": {"energy_mJ_per_m2": 589, "expansion_along_the_normal_ang": 0.06, "volume_for_each_site_ang3": 13.55}, "perfect_crystal_r2SCAN": {"space_group": "P6_3/mmc (194)", "unstrained_cell_to_which_the_indices_refer": {"a_ang": 2.704, "b_ang": 2.704, "c_ang": 4.263, "alpha": 90.0, "beta": 90.0, "gamma": 120.0}, "bulk_modulus_at_fixed_shape_and_sites_GPa": 338}, "structures_r2SCAN": {"about": "The atoms are those nearest the guest, in Å from it, with z along the fault's normal.", "cell_ang": [[0.0, -9.727, 0.0], [9.465, 4.864, 0.0], [0.0, 0.0, 37.078]], "at_a_height_of_0.0_ang": ["Ti 0.000 0.000 0.000", "Ru 0.000 -1.093 -2.268", "Ru 0.000 -1.093 2.268", "Ru 1.348 -2.251 0.000", "Ru -1.348 -2.251 0.000", "Ru 1.382 1.211 -1.910", "Ru 1.382 1.211 1.910", "Ru -1.382 1.211 -1.910", "Ru -1.382 1.211 1.910", "Ru 0.000 2.659 0.000", "Ru 2.714 0.003 0.000", "Ru -2.714 0.003 0.000", "Ru 2.698 -1.081 -2.274", "Ru 2.698 -1.081 2.274", "Ru -2.698 -1.081 -2.274", "Ru -2.698 -1.081 2.274", "Ru -2.698 2.611 0.000", "Ru 2.698 2.611 0.000", "Ru 0.000 -3.653 -1.869", "Ru 0.000 -3.653 1.869", "Ru 1.352 0.035 -4.299", "Ru 1.352 0.035 4.299", "Ru -1.352 0.035 -4.299", "Ru -1.352 0.035 4.299", "Ru 0.000 2.288 -3.967", "Ru 0.000 2.288 3.967", "Ru -1.351 3.781 -2.275", "Ru -1.351 3.781 2.275", "Ru 1.351 3.781 -2.275", "Ru 1.351 3.781 2.275"], "at_the_reference": ["Ti 0.000 0.000 0.000", "Ru 1.359 2.260 0.348", "Ru -1.359 2.260 0.348", "Ru 0.000 1.131 2.412", "Ru -1.358 -1.506 -1.728", "Ru 1.358 -1.506 -1.728", "Ru 0.000 -2.644 0.337", "Ru -1.368 -1.127 2.060", "Ru 1.368 -1.127 2.060", "Ru 2.720 -0.003 0.008", "Ru -2.720 -0.003 0.008", "Ru 1.355 1.136 -2.075", "Ru -1.355 1.136 -2.075", "Ru -2.697 -2.607 0.340", "Ru 2.697 -2.607 0.340", "Ru 2.697 1.117 2.390", "Ru -2.697 1.117 2.390", "Ru 0.000 -0.367 -3.757", "Ru 0.000 3.366 -1.709", "Ru 0.000 3.725 2.038", "Ru 0.000 -3.722 -2.048", "Ru 1.353 -0.008 4.443", "Ru -1.353 -0.008 4.443", "Ru -1.353 -3.747 2.395", "Ru 1.353 -3.747 2.395", "Ru 4.057 2.249 0.343", "Ru -2.704 -0.369 -3.767", "Ru 2.704 -0.369 -3.767", "Ru -4.057 2.249 0.343", "Ru -4.059 -1.494 -1.716"]}, "notes_on_the_results": {"doubts": ["The two farthest sites differ by 0.031 eV, or 12% of the largest energy near the fault, so the reference is that uncertain."]}, "run_times": ["r²SCAN relaxation of the perfect crystal, in the DFT code (2 atoms): 19 s on 8 vCPUs (AMD EPYC).", "a search of a boundary's structures on the learned potential PET-MAD (36 atoms): 39 s on 16 vCPUs (Intel Xeon).", "r²SCAN relaxation of a fault, with single points of it and of the perfect crystal, in the DFT code (36 atoms): 875 s on 16 vCPUs (AMD EPYC).", "a search of a guest's sites and forms on the learned potential PET-MAD (252 atoms): 89 s on 16 vCPUs (AMD EPYC).", "r²SCAN runs of the wide cell without a guest, in the DFT code, 2 runs (252 atoms): 820 to 3,319 s each on 16 vCPUs (Intel Xeon, Intel Xeon 6975P-C).", "r²SCAN relaxation and single point of a guest at one site, in the DFT code, 5 runs (252 atoms): 6,315 to 10,840 s each on 32 vCPUs (AMD EPYC, AMD EPYC 9755, Intel Xeon).", "PBEsol search for the perfect crystal's volume, in the DFT code (2 atoms): 7 s on 8 vCPUs (AMD EPYC).", "PBEsol single points on r²SCAN's structures, in the DFT code, 3 runs (252 atoms): 57 to 76 s each on one H100.", "RPBE search for the perfect crystal's volume, in the DFT code (2 atoms): 9 s on 8 vCPUs (AMD EPYC).", "RPBE single points on r²SCAN's structures, in the DFT code, 3 runs (252 atoms): 58 to 79 s each on one H100."]}